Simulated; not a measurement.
{"material": "amorphous Si₄₄Al₃₀Y₂₆ oxynitride with 23% N", "family": "silicate, aluminate and oxynitride glasses", "design": {"Al": 30, "Mg": 0, "Sr": 0, "La": 0, "Y": 26, "Sc": 0, "Ta": 0, "Ti": 0, "nitrogen": 23}, "nominal_atomic_percent": {"Si": 17.3, "Al": 11.8, "Y": 10.23, "O": 46.72, "N": 13.95}, "method": "One small cell of this glass, which a learned potential quenched from the melt. r²SCAN in the DFT code relaxed the atoms without spin, in a cell whose volume the potential had set, and HSE06 was run on the result. A gap lies between a cell's highest filled and lowest empty levels at Γ, so tail and defect states count. The formation energy is from the elements' crystals and O₂ and N₂ molecules, with no correction. The quench is many orders of magnitude faster than any real melt's, and the glass has no hydrogen or pores, so a deposited film may be denser or lighter. This composition may crystallise, unmix or lose nitrogen when it is really melted.", "check_against_measurements": "None of these values has been checked against measurements.", "atoms_in_the_cell": {"Al": 9, "N": 11, "O": 37, "Si": 14, "Y": 8}, "shows_crystalline_order": false, "formation_energy_ev_per_atom": -2.741, "r2scan_gap_ev": 3.418, "hse06_gap_ev": 4.319, "relaxation": {"converged": true, "steps": 5, "energy_change_ev": -0.094, "largest_force_left_ev_per_angstrom": 0.074}, "structure_from_the_learned_potential": {"cubic_cell_side_angstrom": 10.015, "positions_angstrom": {"Al": [[0.235, 3.131, 0.696], [4.601, 0.503, 2.665], [6.104, 9.622, 9.97], [6.121, 3.048, 1.143], [7.184, 0.881, 3.328], [1.998, 6.709, 5.711], [8.451, 5.063, 2.39], [5.142, 8.236, 4.132], [9.116, 1.489, 5.835]], "N": [[0.09, 1.92, 2.086], [3.164, 3.008, 7.967], [6.702, 4.462, 2.306], [5.511, 6.437, 4.062], [7.131, 3.133, 9.323], [0.157, 9.594, 0.506], [3.301, 1.492, 3.366], [4.855, 6.36, 1.419], [8.267, 0.739, 7.519], [9.291, 7.904, 7.943], [9.179, 4.647, 0.785]], "O": [[6.032, 1.687, 2.268], [7.629, 1.674, 4.833], [0.925, 5.872, 6.853], [9.776, 9.778, 5.789], [6.818, 5.576, 9.54], [9.042, 5.204, 8.297], [6.036, 5.295, 6.533], [9.185, 3.16, 6.486], [5.474, 2.589, 6.673], [1.704, 3.739, 3.277], [5.436, 9.725, 8.351], [4.49, 3.092, 0.273], [1.166, 7.107, 1.483], [4.725, 6.755, 8.831], [8.962, 6.811, 2.645], [3.652, 8.808, 3.401], [9.619, 2.383, 9.211], [5.913, 9.813, 3.973], [2.481, 8.665, 9.461], [2.259, 8.369, 6.135], [3.592, 6.075, 6.157], [9.169, 4.006, 3.656], [0.917, 0.175, 8.018], [1.3, 6.752, 4.132], [4.207, 4.237, 3.178], [7.473, 0.672, 0.063], [0.516, 1.865, 4.73], [2.469, 1.173, 9.958], [0.639, 9.103, 3.076], [8.335, 9.918, 2.56], [6.832, 7.991, 0.208], [3.13, 3.209, 5.392], [5.324, 8.032, 5.961], [4.799, 9.6, 1.149], [3.735, 0.703, 6.323], [8.514, 6.09, 5.825], [1.769, 3.656, 10.003]], "Si": [[5.134, 6.342, 5.71], [0.474, 7.393, 2.935], [3.165, 3.107, 3.719], [5.773, 6.732, 0.069], [8.116, 1.68, 8.99], [0.35, 2.875, 3.467], [5.317, 5.367, 2.73], [8.113, 4.54, 9.523], [3.836, 2.32, 6.564], [3.028, 2.667, 9.636], [9.365, 6.419, 7.123], [9.544, 9.492, 7.385], [1.46, 9.947, 9.542], [9.813, 0.221, 2.014]], "Y": [[3.762, 8.463, 7.684], [5.21, 4.297, 8.279], [0.87, 3.739, 7.668], [7.631, 4.177, 5.356], [2.008, 0.03, 4.757], [9.193, 7.566, 0.22], [3.217, 7.89, 1.385], [6.142, 0.437, 6.42]]}}, "structure_relaxed_by_dft": {"cubic_cell_side_angstrom": 10.015, "positions_angstrom": {"Al": [[0.244, 3.125, 0.709], [4.583, 0.485, 2.65], [6.104, 9.633, 9.96], [6.113, 3.04, 1.169], [7.178, 0.876, 3.34], [2.0, 6.704, 5.693], [8.466, 5.06, 2.396], [5.154, 8.226, 4.13], [9.116, 1.479, 5.833]], "N": [[0.111, 1.928, 2.112], [3.149, 2.992, 7.97], [6.718, 4.456, 2.326], [5.5, 6.422, 4.076], [7.14, 3.152, 9.292], [0.128, 9.631, 0.485], [3.278, 1.489, 3.325], [4.867, 6.353, 1.419], [8.273, 0.751, 7.517], [9.31, 7.916, 7.937], [9.185, 4.64, 0.79]], "O": [[6.025, 1.678, 2.278], [7.628, 1.678, 4.844], [0.925, 5.872, 6.861], [9.749, 9.764, 5.774], [6.823, 5.588, 9.555], [9.034, 5.226, 8.299], [6.028, 5.274, 6.536], [9.18, 3.158, 6.505], [5.469, 2.551, 6.71], [1.721, 3.758, 3.314], [5.453, 9.74, 8.332], [4.491, 3.074, 0.269], [1.126, 7.117, 1.468], [4.721, 6.808, 8.851], [8.944, 6.807, 2.652], [3.662, 8.789, 3.378], [9.623, 2.375, 9.224], [5.911, 9.808, 3.989], [2.458, 8.678, 9.456], [2.254, 8.358, 6.114], [3.585, 6.056, 6.163], [9.19, 4.007, 3.672], [0.916, 0.189, 7.996], [1.282, 6.744, 4.119], [4.223, 4.218, 3.158], [7.437, 0.726, 0.064], [0.537, 1.874, 4.765], [2.455, 1.173, 9.963], [0.626, 9.101, 3.06], [8.332, 9.929, 2.549], [6.843, 8.003, 0.191], [3.18, 3.193, 5.386], [5.309, 8.025, 5.962], [4.792, 9.587, 1.127], [3.712, 0.683, 6.321], [8.525, 6.096, 5.829], [1.78, 3.663, 0.004]], "Si": [[5.125, 6.335, 5.724], [0.453, 7.385, 2.927], [3.182, 3.098, 3.71], [5.784, 6.746, 0.073], [8.113, 1.69, 8.981], [0.377, 2.879, 3.501], [5.327, 5.365, 2.734], [8.112, 4.559, 9.525], [3.832, 2.292, 6.574], [3.025, 2.66, 9.642], [9.367, 6.431, 7.127], [9.54, 9.505, 7.372], [1.45, 9.963, 9.524], [9.814, 0.233, 2.016]], "Y": [[3.742, 8.489, 7.68], [5.222, 4.262, 8.283], [0.869, 3.753, 7.689], [7.661, 4.185, 5.358], [2.023, 0.014, 4.712], [9.197, 7.589, 0.22], [3.214, 7.871, 1.371], [6.167, 0.408, 6.411]]}}, "run_times": ["a learned potential's quench at 7 K/ps in LAMMPS, 4 melts to a run, 4 runs (397 to 402 atoms): 3,436 to 3,475 s each on 4 vCPUs (AMD EPYC).", "a learned potential's quench of 6 small cells in LAMMPS (79 atoms): 518 s on 4 vCPUs (AMD EPYC).", "r²SCAN relaxation, 6 runs (79 to 81 atoms): 28 to 93 s each on 16 vCPUs (AMD EPYC, Intel Xeon).", "r²SCAN single point, 6 runs (79 to 81 atoms): 10 to 12 s each on 16 vCPUs (AMD EPYC, Intel Xeon).", "HSE06 single point, 6 runs (79 to 81 atoms): 19 to 25 s each on 16 vCPUs (AMD EPYC, Intel Xeon)."]}